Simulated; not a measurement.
{"series": "Guests at the Σ13 (320)[001] symmetric tilt boundary of Cu (fcc)", "what_changes": "the guest", "about": "These values are gathered from the members' own records, and the series may have further members that aren't given here. A pair of members is compared in the methods that have both. The methods disagree on it if two put it in opposite orders, each by more than any stated margin, and it's otherwise too close to tell if one is within that margin. Signs are counted likewise. A percentage is null where the mean size is within the margin. Agreement between methods doesn't show that they're right.", "quantities": [{"quantity": "segregation energy, in eV: the guest's lowest form at the boundary less its lowest in the bulk, so negative where it's bound", "methods_and_checks": [{"for": ["H", "B", "C", "N", "O", "Mg", "Al", "Si", "P", "S", "Cl", "Ar", "Ti", "Ni", "Zn", "Ga", "Ge", "Y", "Zr", "Ru", "Pd", "Ag", "In", "Sb", "Hf", "Ta", "Au", "Bi"], "about": "r²SCAN relaxations, from a learned potential's search, with the other methods as single points on those structures, scaled to their own lattices. They're at 0 K, with one guest in a small periodic cell. In our tests on 14 cases in metals, twice the area moved the lowest segregation energy by 0.04 eV on average (6% of the mean size, and at most 0.20 eV), and the change in the work of separation by 0.05 eV on average (5% of the mean size, and at most 0.39 eV). Harder searches on other potentials found a form over 0.05 eV lower, in the bulk or at the boundary, in none of 40 random cases, and on the faces in 1 of 40. This sort missed its lab check, of segregation energies in metals. Differences between guests' enthalpies in one metal were off by 0.43 eV, or 139% of their measured size. The median of three of our higher-energy boundaries stood for a polycrystal. Ours is the lowest site's energy at 0 K, while a measurement is made hot, and averages over many sites."}, {"for": ["Mn", "Co"], "about": "r²SCAN relaxations, from a learned potential's search, with the other methods as single points on those structures, scaled to their own lattices. They're at 0 K, with one guest in a small periodic cell. In our tests on 14 cases in metals, twice the area moved the lowest segregation energy by 0.04 eV on average (6% of the mean size, and at most 0.20 eV), and the change in the work of separation by 0.05 eV on average (5% of the mean size, and at most 0.39 eV). Harder searches on other potentials found a form over 0.05 eV lower, in the bulk or at the boundary, in none of 40 random cases, and on the faces in 1 of 40. This sort missed its lab check, of segregation energies in metals. Differences between guests' enthalpies in one metal were off by 0.43 eV, or 139% of their measured size. The median of three of our higher-energy boundaries stood for a polycrystal. Ours is the lowest site's energy at 0 K, while a measurement is made hot, and averages over many sites."}], "members": [{"member": "H", "r²SCAN": -0.26, "PBEsol": -0.25, "RPBE": -0.19}, {"member": "B", "r²SCAN": -1.58, "PBEsol": -1.64, "RPBE": -1.25}, {"member": "C", "r²SCAN": -0.7, "PBEsol": -0.71, "RPBE": -0.5}, {"member": "N", "r²SCAN": -0.78, "PBEsol": -0.79, "RPBE": -0.6}, {"member": "O", "r²SCAN": -1.14, "PBEsol": -1.16, "RPBE": -0.95}, {"member": "Mg", "r²SCAN": -0.72, "PBEsol": -0.75, "RPBE": -0.62}, {"member": "Al", "r²SCAN": -0.21, "PBEsol": -0.24, "RPBE": -0.12}, {"member": "Si", "r²SCAN": -0.31, "PBEsol": -0.31, "RPBE": -0.31}, {"member": "P", "r²SCAN": -0.8, "PBEsol": -0.77, "RPBE": -0.73}, {"member": "S", "r²SCAN": -0.88, "PBEsol": -0.84, "RPBE": -0.74}, {"member": "Cl", "r²SCAN": -1.0, "PBEsol": -0.88, "RPBE": -0.85}, {"member": "Ar", "r²SCAN": -1.61, "PBEsol": -1.48, "RPBE": -1.48}, {"member": "Ti", "r²SCAN": -0.57, "PBEsol": -0.57, "RPBE": -0.45}, {"member": "Mn", "r²SCAN": -0.43, "PBEsol": -0.28, "RPBE": -0.28}, {"member": "Co", "r²SCAN": -0.01}, {"member": "Ni", "r²SCAN": 0.0, "PBEsol": 0.0, "RPBE": 0.0}, {"member": "Zn", "r²SCAN": -0.18, "PBEsol": -0.19, "RPBE": -0.16}, {"member": "Ga", "r²SCAN": -0.2, "PBEsol": -0.22, "RPBE": -0.16}, {"member": "Ge", "r²SCAN": -0.26, "PBEsol": -0.25, "RPBE": -0.22}, {"member": "Y", "r²SCAN": -1.82, "PBEsol": -1.79, "RPBE": -1.56}, {"member": "Zr", "r²SCAN": -1.29, "PBEsol": -1.28, "RPBE": -1.04}, {"member": "Ru", "r²SCAN": -0.17, "PBEsol": -0.16, "RPBE": -0.04}, {"member": "Pd", "r²SCAN": -0.39, "PBEsol": -0.37, "RPBE": -0.28}, {"member": "Ag", "r²SCAN": -0.68, "PBEsol": -0.65, "RPBE": -0.56}, {"member": "In", "r²SCAN": -0.96, "PBEsol": -0.96, "RPBE": -0.81}, {"member": "Sb", "r²SCAN": -1.0, "PBEsol": -0.99, "RPBE": -0.81}, {"member": "Hf", "r²SCAN": -1.15, "PBEsol": -1.16, "RPBE": -0.94}, {"member": "Ta", "r²SCAN": -0.8, "PBEsol": -0.81, "RPBE": -0.59}, {"member": "Au", "r²SCAN": -0.65, "PBEsol": -0.63, "RPBE": -0.5}, {"member": "Bi", "r²SCAN": -1.47, "PBEsol": -1.47, "RPBE": -1.26}], "agreement": {"margin": 0.05, "PBEsol against r²SCAN": {"on_each_member's_sign": {"agree": 28, "disagree": 0, "too_close_to_tell": 1}, "on_each_pair's_order": {"agree": 369, "disagree": 0, "too_close_to_tell": 37}, "mean_difference": 0.0141, "mean_absolute_difference_as_percent_of_the_mean_size": 3.8, "mean_absolute_difference_in_changes_between_members_as_percent_of_their_mean_size": 8.1}, "RPBE against r²SCAN": {"on_each_member's_sign": {"agree": 27, "disagree": 0, "too_close_to_tell": 2}, "on_each_pair's_order": {"agree": 368, "disagree": 0, "too_close_to_tell": 38}, "mean_difference": 0.138, "mean_absolute_difference_as_percent_of_the_mean_size": 18.2, "mean_absolute_difference_in_changes_between_members_as_percent_of_their_mean_size": 16.2}}}, {"quantity": "change in the ideal work of separation, in eV for each guest, when the boundary is parted into two free faces, with the guest in its lowest form on or just under either face", "methods_and_checks": [{"for": ["H", "B", "C", "N", "O", "Mg", "Al", "Si", "P", "S", "Cl", "Ar", "Ti", "Ni", "Zn", "Ga", "Ge", "Y", "Zr", "Ru", "Pd", "Ag", "In", "Sb", "Hf", "Ta", "Au", "Bi"], "about": "r²SCAN relaxations, from a learned potential's search, with the other methods as single points on those structures, scaled to their own lattices. They're at 0 K, with one guest in a small periodic cell. In our tests on 14 cases in metals, twice the area moved the lowest segregation energy by 0.04 eV on average (6% of the mean size, and at most 0.20 eV), and the change in the work of separation by 0.05 eV on average (5% of the mean size, and at most 0.39 eV). Harder searches on other potentials found a form over 0.05 eV lower, in the bulk or at the boundary, in none of 40 random cases, and on the faces in 1 of 40. This sort passed its lab check, of the sign of a guest's effect on cohesion in metals. Most of those measurements are loose, and the size of the change is unchecked."}, {"for": ["Mn", "Co"], "about": "r²SCAN relaxations, from a learned potential's search, with the other methods as single points on those structures, scaled to their own lattices. They're at 0 K, with one guest in a small periodic cell. In our tests on 14 cases in metals, twice the area moved the lowest segregation energy by 0.04 eV on average (6% of the mean size, and at most 0.20 eV), and the change in the work of separation by 0.05 eV on average (5% of the mean size, and at most 0.39 eV). Harder searches on other potentials found a form over 0.05 eV lower, in the bulk or at the boundary, in none of 40 random cases, and on the faces in 1 of 40. This sort passed its lab check, of the sign of a guest's effect on cohesion in metals. Most of those measurements are loose, and the size of the change is unchecked."}], "members": [{"member": "H", "r²SCAN": -0.46, "PBEsol": -0.39, "RPBE": -0.4}, {"member": "B", "r²SCAN": 0.51, "PBEsol": 0.58, "RPBE": 0.53}, {"member": "C", "r²SCAN": -0.04, "PBEsol": -0.01, "RPBE": -0.01}, {"member": "N", "r²SCAN": -0.43, "PBEsol": -0.47, "RPBE": -0.5}, {"member": "O", "r²SCAN": -1.02, "PBEsol": -1.12, "RPBE": -1.05}, {"member": "Mg", "r²SCAN": -0.19, "PBEsol": -0.24, "RPBE": 0.09}, {"member": "Al", "r²SCAN": 0.13, "PBEsol": 0.14, "RPBE": 0.16}, {"member": "Si", "r²SCAN": -0.14, "PBEsol": -0.07, "RPBE": 0.02}, {"member": "P", "r²SCAN": -0.79, "PBEsol": -0.64, "RPBE": -0.59}, {"member": "S", "r²SCAN": -1.81, "PBEsol": -1.62, "RPBE": -1.57}, {"member": "Cl", "r²SCAN": -3.16, "PBEsol": -3.03, "RPBE": -2.88}, {"member": "Ar", "r²SCAN": -4.44, "PBEsol": -4.37, "RPBE": -4.26}, {"member": "Ti", "r²SCAN": 0.3, "PBEsol": 0.3, "RPBE": 0.21}, {"member": "Mn", "r²SCAN": 0.19, "PBEsol": 0.31, "RPBE": 0.33}, {"member": "Co", "r²SCAN": -0.01}, {"member": "Ni", "r²SCAN": 0.01, "PBEsol": 0.01, "RPBE": 0.02}, {"member": "Zn", "r²SCAN": -0.14, "PBEsol": -0.16, "RPBE": -0.1}, {"member": "Ga", "r²SCAN": -0.31, "PBEsol": -0.29, "RPBE": -0.23}, {"member": "Ge", "r²SCAN": -0.72, "PBEsol": -0.66, "RPBE": -0.54}, {"member": "Y", "r²SCAN": -0.41, "PBEsol": -0.37, "RPBE": 0.04}, {"member": "Zr", "r²SCAN": 0.83, "PBEsol": 0.87, "RPBE": 1.06}, {"member": "Ru", "r²SCAN": 0.07, "PBEsol": 0.08, "RPBE": -0.04}, {"member": "Pd", "r²SCAN": 0.25, "PBEsol": 0.28, "RPBE": 0.2}, {"member": "Ag", "r²SCAN": -0.18, "PBEsol": -0.13, "RPBE": -0.19}, {"member": "In", "r²SCAN": -0.38, "PBEsol": -0.36, "RPBE": -0.3}, {"member": "Sb", "r²SCAN": -1.34, "PBEsol": -1.16, "RPBE": -1.04}, {"member": "Hf", "r²SCAN": 0.83, "PBEsol": 0.84, "RPBE": 0.67}, {"member": "Ta", "r²SCAN": 0.42, "PBEsol": 0.44, "RPBE": 0.26}, {"member": "Au", "r²SCAN": -0.04, "PBEsol": 0.05, "RPBE": -0.11}, {"member": "Bi", "r²SCAN": -1.82, "PBEsol": -1.63, "RPBE": -1.39}], "agreement": {"margin": 0.05, "PBEsol against r²SCAN": {"on_each_member's_sign": {"agree": 26, "disagree": 0, "too_close_to_tell": 3}, "on_each_pair's_order": {"agree": 382, "disagree": 0, "too_close_to_tell": 24}, "mean_difference": 0.0503, "mean_absolute_difference_as_percent_of_the_mean_size": 8.8, "mean_absolute_difference_in_changes_between_members_as_percent_of_their_mean_size": 7.1}, "RPBE against r²SCAN": {"on_each_member's_sign": {"agree": 22, "disagree": 1, "too_close_to_tell": 6}, "on_each_pair's_order": {"agree": 359, "disagree": 15, "too_close_to_tell": 32}, "mean_difference": 0.0921, "mean_absolute_difference_as_percent_of_the_mean_size": 19.5, "mean_absolute_difference_in_changes_between_members_as_percent_of_their_mean_size": 16.8}}}]}